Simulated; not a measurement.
{"film": "amorphous InGaZnO₄ (cooled at 3 K/ps)", "defect": "one added O", "series": "Added O atoms in amorphous InGaZnO₄ (cooled at 3 K/ps), from site to site", "method": "Plane-wave PAW DFT in our DFT code, at the one k-point (¼, ¼, ¼) and at the film's own fixed lattice. r²SCAN found the structures, with the middle of a smooth cutoff at 330 eV in the searches and then at 540 eV. HSE06, DD-PBE0 and HISS are single points at those structures, at 510 eV. DD-PBE0 has 1/ε∞ = 0.275 of exact exchange, by the film's calculated ε∞, and HISS is a double range-separated hybrid. An even number of electrons was relaxed without spin, and then tested for a lower magnetic state in r²SCAN, but in the hybrids only at a peroxide's saddles with a narrow gap. \"HSE06, relaxed\" is no single point, but has each structure converged again in HSE06. At each charge DFT relaxed starting structures about the site. Where a first round of those gave a form of the wanted sort, with an even number of electrons, a learned potential proposed more. The lowest form of that sort was taken, which needn't be the lowest in the cell. Where hops were searched, it then settled, step by step, into any lower minimum that it reaches with its charge kept, either over less than 0.2 eV or, if that minimum is no hop away, by a way no higher than its lowest hop. The film wasn't annealed about it. At −2 the added O is an oxide ion like the rest, and is taken to be the one that is left over when all O are matched to the perfect film's sites by the least movement. At 0 two O are bonded, as a peroxide. The first starts lay within about 3.5 Å of the chosen O, and were followed wherever they relaxed to. The charge −1, which has one hole within 4.2 Å of the added O, was searched from their forms. A single hole counts as trapped if two atoms have at least 0.45 of its spin in r²SCAN, by Hirshfeld's moments. r²SCAN tends to spread a hole, and to distort the film too little about it. It may find none where a hybrid would, and the hybrids' single points may bind one too weakly. That, or a missed form, would make the correlation energy U too low. So a hole was also relaxed in HSE06 directly, with the metals pushed back from one O near the defect, and the spin set there. It began from r²SCAN's lowest minimum, or from the form with no hole, and r²SCAN's starts may include its result. In \"HSE06, relaxed\", levels and comparisons between sites take the lower of the two forms, unless that hole went over 4.2 Å away. Where it's over 0.1 eV the lower, those comparisons leave out the other methods' values that involve this charge, as a film's means always do. They leave out those values in every method where HSE06's hole didn't stay at the defect, and r²SCAN's lies over 0.2 eV above one that spread or went elsewhere. A hop moves the defect by over 1.5 Å, or changes which anions are bonded to each other. It keeps its charge all the way, and in r²SCAN has a barrier back of at least 0.15 eV. Ways on which the charge leaves for a band weren't aimed at, and don't count. An oxide ion often moves by pushing on the next, so any O within 3 Å of it may make that move. But where the spare's own place moves no more than 1.5 Å, it's called a rearrangement, and isn't ranked among the ion's hops. A peroxide's paths were searched without spin, so a lower one on which its two holes part would be missed. A hop's barrier is r²SCAN's highest saddle over the start, with no zero-point energy or correction for images. Where it has several, those within 0.1 eV of that one were tested too, and some lower ones, as where its prefactor is large. So was every saddle at which a peroxide's bond is over 1.6 Å long, or shared with a third O, as the hybrids raise those. Its rate adds the waiting time over any of them that lengthens the wait by a quarter or more in some method. An untested one may still be the slowest. A rate is along that one way, and counts no time in any minimum but the start. A hop's end may fall further. A single hop may be undone, so these aren't the activation energies of diffusion. Climbing-image nudged elastic bands (NEBs) ran towards the likeliest neighbouring minima. A saddle was sought at each hump, and any that converged was relaxed down both sides, until saddles, or NEBs with no hump, joined the two ends, or a few rounds had run. The lowest hops found are given, with each sort of end in turn. Rates are from harmonic transition-state theory with quantum modes and no thermal expansion, times Skodje and Truhlar's tunnelling factor for a parabolic barrier. A prefactor is one saddle's rate divided by exp(−barrier/kT), so it includes the zero-point energy, which the barrier leaves out. Every method's rate has r²SCAN's prefactor, in which any other mode within 15 cm⁻¹ of zero counts as 15. The modes are the whole cell's, at the lower cutoff. Structures and charges are r²SCAN's. A way that was still unjoined after a few rounds of NEBs was dropped, unless those put it under every joined hop, in which case more were run. In, Ga and Zn count as bonded to O, F or N within 2.65, 2.35 and 2.5 Å, and to Cl within 0.35 more. Two anions are bonded within 2.1 Å, or 2.3 with Cl. A metal's count of O leaves out an added O₂. Its bond to O is broken or made if it passes that length by 0.15 Å on both sides.", "film's_making": "The film is modelled by 8 cubic, periodic and stoichiometric cells of 168 atoms, with no surface and no hydrogen of their own. A learned potential cooled each from a melt, at 3 K/ps from 1,900 to 700 K, at no pressure. r²SCAN relaxed the cells to zero pressure, though a cube keeps a shear stress of about 1 GPa, and aged them: it put a vacancy (neutral, and +2) or a proton at each O, or a hydride beside each metal atom, relaxed, undid that and relaxed again, and kept any form that was over 0.04 eV lower with no O–O or metal–metal bond. A wider search can still find lower ones. A sputtered or ALD film isn't made so, and its structure may differ.", "known_errors": "At 14 sites of seven such defects in two compositions, r²SCAN's search was repeated with about twice the starts and paths. Two, of F and Cl in an O's place, found lower starts and hadn't ended. Of the others' 14 lowest barriers, eight stayed within 0.05 eV, and six fell, by 3 to 23%, so a lower hop is often missed. Converged again in cells four times as large, in r²SCAN at the lower cutoff, 13 barriers moved by 0.06 eV (root mean square; 4% of their mean), and one of them by about 20%. Another, which moves 26 atoms, didn't converge there. At the same structures, 94 r²SCAN barriers, none of them O₂'s, differed in VASP by 0.05 eV (root mean square; 4% of their mean), and the oxide ion's by 9%. Against the RPA at the same structures, 131 barriers of F, Cl, N₂ and the oxide ion differed by 8% in r²SCAN, 4% in HSE06, 5% in DD-PBE0 and 14% in HISS (root mean squares, over their mean of 1.3 eV). But 31 of a peroxide were on average 5% under the RPA's in r²SCAN, and 28% over it in HSE06, 33% in DD-PBE0 and 55% in HISS. These defects' prefactors weren't tested, and nor was the harmonic approximation.", "lab_check": "We know of no measured barrier or rate that is surely this defect's, so these values are unchecked.", "cell": {"atoms": "In24 Ga24 Zn24 O96", "side_Å": 12.76, "film's_density_g/cm³": 5.88}, "site": "cell 4, site 108, an O that was chosen at random, apart from its cell's others", "charges": [{"charge": "−2", "start": {"it_is": "an oxide ion", "its_anions": [{"atom": "O", "its_metals_(and_how_many_O_each_has)": "Ga at 1.82 Å (4 O), Zn at 2.03 Å (4 O), In at 2.17 Å (5 O)", "Bader_charge_e": -1.3}]}, "other_charges'_lowest_forms,_with_electrons_at_the_conduction_edge": {"0": {"away_Å": 2.7, "over_this_start,_with_that_move_but_no_barrier_eV": {"r²SCAN": 1.19, "HSE06": 1.51, "DD-PBE0": 2.32, "HISS": 2.38, "HSE06, relaxed": 1.58}}, "−1": {"away_Å": 3.6, "over_this_start,_with_that_move_but_no_barrier_eV": {"r²SCAN": 0.87, "HSE06": 1.22, "DD-PBE0": 1.63, "HISS": 1.73, "HSE06, relaxed": 1.27}}}, "search": "22 relaxations at neighbouring places, 34 NEBs and 34 saddles, some of which may be the same", "hops": [{"hop": "the spare oxide ion moves on", "the_spare's_place_moves,_whichever_O_takes_it,_by_Å": 5.61, "saddles_on_the_way": 1, "film's_change": {"furthest_move": "O by 1.66 Å", "move_over_0.5_Å": "4 O, 1 Ga and 1 Zn", "bonds_broken": "2 Ga–O and 1 Zn–O", "bonds_made": "2 Ga–O and 3 Zn–O"}, "saddle": {"its_unstable_mode_moves_most": "O", "moving_O's_metals": "Ga at 1.87 Å (4 O), Zn at 1.89 Å (4 O), Zn at 2.04 Å (5 O)", "atoms_within_3.5_Å_of_the_moving_O_xyz": "O 0.00 0.00 0.00; Ga -1.66 0.65 0.57; Zn 0.12 -1.76 0.66; Zn 0.38 1.77 -0.95; Ga -1.38 -0.85 -1.75; O -1.71 -1.78 0.10; O -0.07 0.44 -2.52; O -1.00 2.35 0.29; O -2.56 0.39 -1.06; O 1.70 1.04 2.17; Zn 2.52 -0.64 1.57; O 2.95 -0.78 -0.31; O 1.10 -2.86 -0.69; O 2.28 2.25 -0.60; O -2.54 0.41 2.12; O 1.48 -2.41 1.95", "imaginary_wavenumber_cm⁻¹": 101}, "end": {"it_is": "an oxide ion", "its_anions": [{"atom": "O", "its_metals_(and_how_many_O_each_has)": "Ga at 1.86 Å (4 O), Ga at 1.97 Å (5 O), Zn at 2.02 Å (5 O), Zn at 2.10 Å (5 O)", "Bader_charge_e": -1.31}]}, "end_over_the_start_eV": {"r²SCAN": 0.41, "HSE06": 0.42, "DD-PBE0": 0.42, "HISS": 0.44, "HSE06, relaxed": 0.41}, "barrier_eV": {"r²SCAN": 0.83, "HSE06": 0.83, "DD-PBE0": 0.82, "HISS": 0.8, "HSE06, relaxed": 0.84}, "barrier's_range_across_methods": {"eV": 0.04, "percent_of_their_mean": 5}, "zero-point_change_eV": 0.02, "rates": {"100 °C": {"prefactor_THz": 1.8, "log10_of_the_rate_per_second": {"r²SCAN": 1.0, "HSE06": 1.0, "DD-PBE0": 1.1, "HISS": 1.5, "HSE06, relaxed": 1.0}, "range_in_decades": 0.5}, "250 °C": {"prefactor_THz": 2.0, "log10_of_the_rate_per_second": {"r²SCAN": 4.3, "HSE06": 4.3, "DD-PBE0": 4.4, "HISS": 4.6, "HSE06, relaxed": 4.2}, "range_in_decades": 0.4}, "400 °C": {"prefactor_THz": 2.1, "log10_of_the_rate_per_second": {"r²SCAN": 6.1, "HSE06": 6.1, "DD-PBE0": 6.2, "HISS": 6.4, "HSE06, relaxed": 6.1}, "range_in_decades": 0.3}}}, {"hop": "the spare oxide ion moves on", "the_spare's_place_moves,_whichever_O_takes_it,_by_Å": 3.66, "saddles_on_the_way": 4, "film's_change": {"furthest_move": "O by 2.68 Å", "move_over_0.5_Å": "4 O and 4 Zn", "bonds_broken": "1 In–O, 3 Ga–O and 6 Zn–O", "bonds_made": "1 In–O, 2 Ga–O and 6 Zn–O"}, "saddle": {"its_unstable_mode_moves_most": "O", "moving_O's_metals": "In at 2.09 Å (6 O), In at 2.10 Å (5 O), Ga at 2.30 Å (5 O), Ga at 2.32 Å (5 O)", "atoms_within_3.5_Å_of_the_moving_O_xyz": "O 0.00 0.00 0.00; In 0.88 0.00 1.89; In 1.41 -0.04 -1.55; Ga -0.82 2.04 -0.68; Ga -0.89 -2.14 0.24; O 0.09 1.37 -2.13; O 0.19 -2.10 1.78; O -2.38 -1.22 0.74; O -0.95 0.48 2.83; O 2.83 -0.65 1.15; O -0.41 -2.73 -1.48; O 1.22 2.47 1.68; O -1.65 2.78 0.83; O 2.90 1.47 -0.99; Ga -2.36 -0.64 2.47", "imaginary_wavenumber_cm⁻¹": 146}, "end": {"it_is": "an oxide ion", "its_anions": [{"atom": "O", "its_metals_(and_how_many_O_each_has)": "Zn at 1.97 Å (4 O), Ga at 1.98 Å (5 O), In at 2.03 Å (5 O)", "Bader_charge_e": -1.28}]}, "end_over_the_start_eV": {"r²SCAN": 1.05, "HSE06": 1.03, "DD-PBE0": 1.02, "HISS": 0.96, "HSE06, relaxed": 1.03}, "barrier_eV": {"r²SCAN": 1.24, "HSE06": 1.23, "DD-PBE0": 1.22, "HISS": 1.2, "HSE06, relaxed": 1.24}, "barrier's_range_across_methods": {"eV": 0.04, "percent_of_their_mean": 3}, "zero-point_change_eV": 0.02, "rates": {"100 °C": {"prefactor_THz": 10.0, "log10_of_the_rate_per_second": {"r²SCAN": -3.8, "HSE06": -3.6, "DD-PBE0": -3.5, "HISS": -3.2, "HSE06, relaxed": -3.7}, "range_in_decades": 0.6}, "250 °C": {"prefactor_THz": 12.0, "log10_of_the_rate_per_second": {"r²SCAN": 1.1, "HSE06": 1.3, "DD-PBE0": 1.3, "HISS": 1.5, "HSE06, relaxed": 1.2}, "range_in_decades": 0.4}, "400 °C": {"prefactor_THz": 13.0, "log10_of_the_rate_per_second": {"r²SCAN": 3.8, "HSE06": 3.9, "DD-PBE0": 4.0, "HISS": 4.1, "HSE06, relaxed": 3.9}, "range_in_decades": 0.3}}}], "barriers_of_the_other_hops_that_were_found,_in_r²SCAN_at_the_lower_cutoff_eV": [1.44, 1.65, 1.71, 2.08]}, {"charge": "0", "start": {"it_is": "a peroxide ion", "bonds": ["O–O at 1.486 Å"], "its_anions": [{"atom": "O", "its_metals_(and_how_many_O_each_has)": "Ga at 1.98 Å (4 O), In at 2.39 Å (6 O), In at 2.48 Å (5 O)", "Bader_charge_e": -0.73}, {"atom": "O", "its_metals_(and_how_many_O_each_has)": "Zn at 2.09 Å (5 O), Zn at 2.12 Å (4 O), Ga at 2.13 Å (5 O)", "Bader_charge_e": -0.72}]}, "other_charges'_lowest_forms,_with_electrons_at_the_conduction_edge": {"−1": {"away_Å": 1.0, "over_this_start,_with_that_move_but_no_barrier_eV": {"r²SCAN": -0.31, "HSE06": -0.29, "DD-PBE0": -0.68, "HISS": -0.66, "HSE06, relaxed": -0.31}}, "−2": {"away_Å": 2.7, "over_this_start,_with_that_move_but_no_barrier_eV": {"r²SCAN": -1.19, "HSE06": -1.51, "DD-PBE0": -2.32, "HISS": -2.38, "HSE06, relaxed": -1.58}}}, "search": "36 relaxations at neighbouring places, 19 NEBs and 20 saddles, some of which may be the same", "hops": [{"hop": "the O–O bond passes to another pair of O", "saddles_on_the_way": 1, "film's_change": {"furthest_move": "O by 2.35 Å", "move_over_0.5_Å": "2 O and 2 Zn", "bonds_broken": "1 Ga–O and 2 Zn–O", "bonds_made": "1 In–O and 1 Zn–O"}, "saddle": {"its_unstable_mode_moves_most": "O", "bonds": ["O–O at 1.887 Å"], "its_anions": [{"atom": "O", "its_metals_(and_how_many_O_each_has)": "Ga at 1.92 Å (4 O), Zn at 2.05 Å (4 O), Zn at 2.23 Å (5 O)", "Bader_charge_e": -1.05}, {"atom": "O", "its_metals_(and_how_many_O_each_has)": "Zn at 2.01 Å (5 O), Zn at 2.11 Å (5 O), In at 2.55 Å (6 O)", "Bader_charge_e": -0.64}], "moving_O's_metals": "Zn at 2.01 Å (5 O), Zn at 2.11 Å (5 O), In at 2.55 Å (6 O)", "atoms_within_3.5_Å_of_the_moving_O_xyz": "O 0.00 0.00 0.00; O -0.49 -0.68 1.69; Zn -1.35 -1.37 -0.58; Zn 1.32 0.62 1.52; O 0.67 0.52 -1.93; In 2.04 -1.03 -1.14; O -2.67 0.17 -0.10; Ga -1.95 1.79 -0.85; O 0.68 -2.55 -0.87; O 2.75 0.15 0.37; Zn -2.31 0.23 1.89; O 0.73 2.40 1.81; O -0.57 3.03 -0.77; Ga -0.67 0.10 -3.19; O -1.42 -1.51 -2.58; In 1.19 2.71 -1.84; O -1.72 -3.01 0.43", "imaginary_wavenumber_cm⁻¹": 344}, "end": {"it_is": "a peroxide ion", "bonds": ["O–O at 1.479 Å"], "its_anions": [{"atom": "O", "its_metals_(and_how_many_O_each_has)": "Ga at 1.88 Å (4 O), Zn at 2.04 Å (5 O)", "Bader_charge_e": -0.76}, {"atom": "O", "its_metals_(and_how_many_O_each_has)": "Zn at 2.07 Å (4 O), Zn at 2.16 Å (5 O), In at 2.41 Å (7 O)", "Bader_charge_e": -0.7}]}, "end_over_the_start_eV": {"r²SCAN": 0.27, "HSE06": 0.24, "DD-PBE0": 0.23, "HISS": 0.13, "HSE06, relaxed": 0.25}, "barrier_eV": {"r²SCAN": 1.47, "HSE06": 1.85, "DD-PBE0": 1.9, "HISS": 2.08, "HSE06, relaxed": 1.86}, "barrier's_range_across_methods": {"eV": 0.61, "percent_of_their_mean": 33}, "zero-point_change_eV": -0.04, "rates": {"100 °C": {"prefactor_THz": 29.0, "log10_of_the_rate_per_second": {"r²SCAN": -6.4, "HSE06": -11.5, "DD-PBE0": -12.2, "HISS": -14.7, "HSE06, relaxed": -11.6}, "range_in_decades": 8.2}, "250 °C": {"prefactor_THz": 24.0, "log10_of_the_rate_per_second": {"r²SCAN": -0.8, "HSE06": -4.4, "DD-PBE0": -4.9, "HISS": -6.7, "HSE06, relaxed": -4.5}, "range_in_decades": 5.9}, "400 °C": {"prefactor_THz": 22.0, "log10_of_the_rate_per_second": {"r²SCAN": 2.3, "HSE06": -0.5, "DD-PBE0": -0.9, "HISS": -2.3, "HSE06, relaxed": -0.5}, "range_in_decades": 4.6}}}], "barriers_of_the_other_hops_that_were_found,_in_r²SCAN_at_the_lower_cutoff_eV": [1.66, 1.67, 1.83, 1.88, 1.96, 2.45], "notes": ["In r²SCAN, HSE06, DD-PBE0, HISS and relaxed HSE06, another charge's lowest form lies under the top of every hop that was found, so it may sooner change its charge in a film that has free electrons. Doing so in place may take more."]}], "note_on_the_runs": "A run of rough relaxations has up to four, with the time of all and the steps of the longest.", "run_times": ["rough r²SCAN relaxations of a search, in our DFT code, 15 runs (169 atoms): 260 to 1,226 s each on 4 vCPUs (AMD EPYC, Intel Xeon).", "rough r²SCAN bands, with their saddles and descents, in our DFT code, 53 runs (169 atoms): 189 to 8,891 s each on 4 vCPUs (AMD EPYC, AMD EPYC 9755, Intel Xeon).", "r²SCAN saddle search and single point, in our DFT code, 3 runs (169 atoms): 266 to 498 s each on 8 vCPUs (AMD EPYC 9755).", "single points in HSE06, DD-PBE0, HISS, with the search for lower states, in our DFT code, 6 runs (169 atoms): 37 to 74 s each on one H100.", "HSE06 saddle search and single point, in our DFT code, 3 runs (169 atoms): 25 to 31 s each on one H100.", "r²SCAN relaxation and single point, in our DFT code, 3 runs (169 atoms): 230 to 451 s each on 8 vCPUs (AMD EPYC 9755, Intel Xeon).", "HSE06 relaxation and single point, in our DFT code, 3 runs (169 atoms): 23 to 25 s each on one H100.", "the whole cell's rough r²SCAN force constants, by finite differences, in our DFT code, 5 runs (169 atoms): 168 to 204 s each on one H100."]}